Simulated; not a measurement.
{"formula": "LaMgSiH", "space_group": "P4/nmm", "property": "orbital make-up of the electronic states", "method": {"name": "r²SCAN, with Löwdin's projections of the states", "program": "our DFT code", "known_error": "In our tests on 61 crystals, our DFT code and VASP agreed within 0.05 eV on a centre and 1 point on a share nine times in ten, but another choice of orbitals often changes a share by 10 to 60% of itself, and typically moves a centre by 0.1 eV, or by 0.3 for an early metal's d and 0.7 for a metal's p."}, "notes": ["Our DFT code projects the states on free atoms' orbitals, made orthogonal by Löwdin's method, and our own script averages over energy, so counts and shares are approximate.", "A shell's centre is the mean energy of the middle 80% of its filled states, over all its element's atoms, and its marks are the means around their 10% and 90% points. Its count includes its share of the bonds, so a formally empty shell has one too.", "Energies are from the Fermi level, and states are counted down to −12 eV, or −17 for La 5d and Si 3p. A shell may have gaps between its marks, so its centre is a mean and needn't be a level. Weight in a distant band can pull a mark far out, and the centre too.", "Densities of states are of both spins, and are converged to about 5%, except beside narrow peaks and in dips. Those at the Fermi level are averaged over about 0.1 eV, so beside a steep edge they take in its tail.", "The rest of the states lies in shells that aren't named, such as most elements' outer s, or in no orbital, as between the atoms. Most metals' empty p shells aren't projected on, so their neighbours' counts and shares take in part of that weight.", "The d shell of La is wide enough to take in part of the neighbours' states, so its weight in the filled states and at the Fermi level can be too high.", "The f shell of La is empty in the free atom, so its count is mixed in from other states, and its weight in the filled states and at the Fermi level depends much on the projection."], "caution": "The crystal's structure or ground state is in some doubt; see the notes after the results.", "structure": {"origin_choice": 2, "cell": {"a": 4.31, "c": 8.072}, "sites": [["La", "2c", 0.25, 0.25, 0.3561], ["Mg", "2a", 0.75, 0.25, 0], ["Si", "2c", 0.25, 0.25, 0.791], ["H", "2b", 0.75, 0.25, 0.5]], "relaxed_in": "r²SCAN", "starting_structure": "a guess, made by putting other elements into another crystal's structure, and relaxing or resizing it with learned potentials"}, "values": {"filled_shells": {"La 5d": {"electrons_per_atom": 2.1, "centre_eV": -3.24, "lower_mark_eV": -6.4, "upper_mark_eV": -1.3}, "La 4f": {"electrons_per_atom": 0.2, "centre_eV": -2.14, "lower_mark_eV": -4.9, "upper_mark_eV": -0.6}, "Si 3p": {"electrons_per_atom": 3.7, "centre_eV": -2.27, "lower_mark_eV": -4.1, "upper_mark_eV": -1.1}, "H 1s": {"electrons_per_atom": 1.1, "centre_eV": -4.62, "lower_mark_eV": -5.2, "upper_mark_eV": -2.7}}, "states_at_the_fermi_level_per_eV_per_atom": 0.029, "mean_states_per_eV_per_atom_in_ranges_from_the_fermi_level": {"−1.5 to 0 eV": 0.2, "−0.3 to 0 eV": 0.029, "0 to 0.3 eV": 0.088, "0 to 1.5 eV": 0.57}, "shares_at_the_fermi_level_percent": {"La 5d": 36, "Si 3p": 34, "La 4f": 10, "H 1s": 7, "the rest": 14}, "states_at_the_fermi_level_per_eV_per_atom_of_its_element": {"La 5d": 0.042, "La 4f": 0.012, "Si 3p": 0.04, "H 1s": 0.008}}, "ground_state": {"method": "r²SCAN", "program": "our DFT code", "energy_above_hull_meV_per_atom": 0, "magnetic_order": "none"}, "notes_on_the_results": {"notes": ["Within 1.5 eV of the Fermi level the density of states, per eV and atom and averaged over about 0.1 eV, is highest (1.34) at the upper end of that range. Within 1.5 eV of the Fermi level it is lowest (0.022) at −0.05 eV.", "The remaining notes are on the crystal's structure and ground state.", "The ground state's bands, in r²SCAN, touch or overlap only slightly, and that functional can close a real gap."]}, "run_times": {"this_property": ["Our DFT code, r²SCAN single point with density of states (8 atoms, 320 k-points, 1,800-point k-mesh for the density of states): 57 s on 4 vCPUs (Intel Xeon)."]}}